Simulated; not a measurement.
{"series": "Pairs of P on a site of Si with a defect on a site of Hf in zircon-type HfSiO4, at the charge 0", "what_changes": "the partner", "about": "These values are gathered from the members' own records, and the series may have further members that aren't given here. A pair of members is compared in the methods that have both. The methods disagree on it if two put it in opposite orders, each by more than any stated margin, and it's otherwise too close to tell if one is within that margin. Signs are counted likewise. A percentage is null where the mean size is within the margin. Agreement between methods doesn't show that they're right.", "quantities": [{"quantity": "the relaxation volume, in Å³", "methods_and_checks": ["Plane-wave PAW DFT, from supercells' stresses, with each method on its own lattice. Against measurements, and as a share of their mean size, HSE06 missed the volumes of 12 dopants in Si, Ge, GaAs and diamond by 20% on average, the pressure shifts of 16 levels in Si, Ge, GaAs and InP by 19%, and the traceless dipoles of 6 defects in Si and diamond by 26%, with every clear sign right. Most of those levels' shifts are largely the band's own. No other host was checked, and so no oxide or nitride."], "members": [{"member": "La on a site of Hf", "HSE06": 15.9, "DD-r²SCAN": 15.8, "r²SCAN": 16.0, "HSEsol": 15.2}, {"member": "Si on a site of Hf", "HSE06": -1.2, "DD-r²SCAN": -1.3, "r²SCAN": -1.4}, {"member": "Ti on a site of Hf", "HSE06": -3.6, "DD-r²SCAN": -3.6, "r²SCAN": -3.1}, {"member": "Y on a site of Hf", "HSE06": 6.7, "DD-r²SCAN": 6.6, "r²SCAN": 6.8, "HSEsol": 6.3}], "agreement": {"margin": 0.7, "all methods": {"on_each_member's_sign": {"agree": 4, "disagree": 0}, "on_each_pair's_order": {"agree": 6, "disagree": 0}}, "DD-r²SCAN against HSE06": {"on_each_member's_sign": {"agree": 4, "disagree": 0}, "on_each_pair's_order": {"agree": 6, "disagree": 0}, "mean_difference": -0.075, "mean_absolute_difference_as_percent_of_the_mean_size": 1.1, "mean_absolute_difference_in_changes_between_members_as_percent_of_their_mean_size": 0.5}, "r²SCAN against HSE06": {"on_each_member's_sign": {"agree": 4, "disagree": 0}, "on_each_pair's_order": {"agree": 6, "disagree": 0}, "mean_difference": 0.125, "mean_absolute_difference_as_percent_of_the_mean_size": 3.3, "mean_absolute_difference_in_changes_between_members_as_percent_of_their_mean_size": 3.2}, "HSEsol against HSE06": {"on_each_member's_sign": {"agree": 2, "disagree": 0}, "on_each_pair's_order": {"agree": 1, "disagree": 0}, "mean_difference": -0.55, "mean_absolute_difference_as_percent_of_the_mean_size": 4.9, "mean_absolute_difference_in_changes_between_members_as_percent_of_their_mean_size": 3.3}}}]}